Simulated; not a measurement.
{"series": "Wet etching by water, helped by NH₄⁺, with 3 further water molecules: Si–OSi(OH)₃, with OH or CH₃ on the centre", "what_changes": "the number of CH₃ groups on the centre", "about": "These values are gathered from the members' own records, and the series may have further members that aren't given here. A pair of members is compared in the methods that have both. The methods disagree on it if two put it in opposite orders, each by more than any stated margin, and it's otherwise too close to tell if one is within that margin. Signs are counted likewise. A percentage is null where the mean size is within the margin. Agreement between methods doesn't show that they're right.", "quantities": [{"quantity": "the free-energy barrier at 25 °C, in kJ/mol, as the largest rise from the separate reactants, their complex or an intermediate", "methods_and_checks": ["Each cluster is a free molecule, whose name gives the bond that breaks after a dash, or as atoms 1 and 2 of its SMILES, and one step's rate isn't a film's etch rate. The functionals' values are def2-TZVPD single points by PySCF 2.15.1, in SMD water unless another continuum is named, on B3LYP-D4's structures, which a learned potential proposed, and with B3LYP-D4's vibrations. Any CCSD(T) is Psi4 1.11's DLPNO, with MP2's correction to the basis limit and ωB97M-V's solvation. The separate reactants are the cluster alone, and the etchant with its waters, each at 1 mol/L but for water, which is pure. Every method's barrier is along the path whose top is the lowest found by ωB97M-V, though it may start from a minimum beside that path, and every method's highest free energy is on that same path, which needn't be the lowest by the other methods. These calculations missed their check against measurements. ωB97M-V's barriers are 13 kJ/mol (17%) off on average for molecules in water, and order 49 of 53 clearly different pairs rightly, but its differences are about as far off as the measured ones are large. Against films' etch rates it's 27 kJ/mol (30%) off for Si, Ge and their compounds, and 44 (54%) too low for metals' oxides. It orders only 24 of 35 clear pairs of films rightly, and wrongly makes nitride faster than silica in dilute HF, and Ge slower than Si in H₂O₂.", "Water's own path also runs in such a bath, so a barrier above water's doesn't mean that this etchant slows the step."], "members": [{"member": "Si(OH)₃–OSi(OH)₃", "note": "Associative.", "ωB97M-V": 92.2, "PBE0-D3(BJ)": 83.6, "r²SCAN-D4": 72.9, "LC-ωPBE-D3(BJ)": 91.6, "ωB97M-V in C-PCM": 92.6}, {"member": "Si(CH₃)₃–OSi(OH)₃", "note": "Direct.", "ωB97M-V": 136.2, "PBE0-D3(BJ)": 134.8, "r²SCAN-D4": 126.4, "LC-ωPBE-D3(BJ)": 140.2, "ωB97M-V in C-PCM": 144.4}], "agreement": {"margin": 4.0, "all methods": {"on_each_member's_sign": {"agree": 2, "disagree": 0}, "on_each_pair's_order": {"agree": 1, "disagree": 0}}, "PBE0-D3(BJ) against ωB97M-V": {"on_each_member's_sign": {"agree": 2, "disagree": 0}, "on_each_pair's_order": {"agree": 1, "disagree": 0}, "mean_difference": -5.0, "mean_absolute_difference_as_percent_of_the_mean_size": 4.4, "mean_absolute_difference_in_changes_between_members_as_percent_of_their_mean_size": 16.4}, "r²SCAN-D4 against ωB97M-V": {"on_each_member's_sign": {"agree": 2, "disagree": 0}, "on_each_pair's_order": {"agree": 1, "disagree": 0}, "mean_difference": -14.5, "mean_absolute_difference_as_percent_of_the_mean_size": 12.7, "mean_absolute_difference_in_changes_between_members_as_percent_of_their_mean_size": 21.6}, "LC-ωPBE-D3(BJ) against ωB97M-V": {"on_each_member's_sign": {"agree": 2, "disagree": 0}, "on_each_pair's_order": {"agree": 1, "disagree": 0}, "mean_difference": 1.7, "mean_absolute_difference_as_percent_of_the_mean_size": 2.0, "mean_absolute_difference_in_changes_between_members_as_percent_of_their_mean_size": 10.5}, "ωB97M-V in C-PCM against ωB97M-V": {"on_each_member's_sign": {"agree": 2, "disagree": 0}, "on_each_pair's_order": {"agree": 1, "disagree": 0}, "mean_difference": 4.3, "mean_absolute_difference_as_percent_of_the_mean_size": 3.8, "mean_absolute_difference_in_changes_between_members_as_percent_of_their_mean_size": 17.7}}}, {"quantity": "the path's highest free energy above the separate reactants at 25 °C, in kJ/mol", "methods_and_checks": ["Each cluster is a free molecule, whose name gives the bond that breaks after a dash, or as atoms 1 and 2 of its SMILES, and one step's rate isn't a film's etch rate. The functionals' values are def2-TZVPD single points by PySCF 2.15.1, in SMD water unless another continuum is named, on B3LYP-D4's structures, which a learned potential proposed, and with B3LYP-D4's vibrations. Any CCSD(T) is Psi4 1.11's DLPNO, with MP2's correction to the basis limit and ωB97M-V's solvation. The separate reactants are the cluster alone, and the etchant with its waters, each at 1 mol/L but for water, which is pure. Every method's barrier is along the path whose top is the lowest found by ωB97M-V, though it may start from a minimum beside that path, and every method's highest free energy is on that same path, which needn't be the lowest by the other methods. These calculations missed their check against measurements. ωB97M-V's barriers are 13 kJ/mol (17%) off on average for molecules in water, and order 49 of 53 clearly different pairs rightly, but its differences are about as far off as the measured ones are large. Against films' etch rates it's 27 kJ/mol (30%) off for Si, Ge and their compounds, and 44 (54%) too low for metals' oxides. It orders only 24 of 35 clear pairs of films rightly, and wrongly makes nitride faster than silica in dilute HF, and Ge slower than Si in H₂O₂.", "Water's own path also runs in such a bath, so a barrier above water's doesn't mean that this etchant slows the step."], "members": [{"member": "Si(OH)₃–OSi(OH)₃", "ωB97M-V": 92.2, "PBE0-D3(BJ)": 83.6, "r²SCAN-D4": 72.9, "LC-ωPBE-D3(BJ)": 91.6, "ωB97M-V in C-PCM": 92.6}, {"member": "Si(CH₃)₃–OSi(OH)₃", "ωB97M-V": 136.2, "PBE0-D3(BJ)": 134.8, "r²SCAN-D4": 126.4, "LC-ωPBE-D3(BJ)": 140.2, "ωB97M-V in C-PCM": 144.4}], "agreement": {"margin": 4.0, "all methods": {"on_each_member's_sign": {"agree": 2, "disagree": 0}, "on_each_pair's_order": {"agree": 1, "disagree": 0}}, "PBE0-D3(BJ) against ωB97M-V": {"on_each_member's_sign": {"agree": 2, "disagree": 0}, "on_each_pair's_order": {"agree": 1, "disagree": 0}, "mean_difference": -5.0, "mean_absolute_difference_as_percent_of_the_mean_size": 4.4, "mean_absolute_difference_in_changes_between_members_as_percent_of_their_mean_size": 16.4}, "r²SCAN-D4 against ωB97M-V": {"on_each_member's_sign": {"agree": 2, "disagree": 0}, "on_each_pair's_order": {"agree": 1, "disagree": 0}, "mean_difference": -14.5, "mean_absolute_difference_as_percent_of_the_mean_size": 12.7, "mean_absolute_difference_in_changes_between_members_as_percent_of_their_mean_size": 21.6}, "LC-ωPBE-D3(BJ) against ωB97M-V": {"on_each_member's_sign": {"agree": 2, "disagree": 0}, "on_each_pair's_order": {"agree": 1, "disagree": 0}, "mean_difference": 1.7, "mean_absolute_difference_as_percent_of_the_mean_size": 2.0, "mean_absolute_difference_in_changes_between_members_as_percent_of_their_mean_size": 10.5}, "ωB97M-V in C-PCM against ωB97M-V": {"on_each_member's_sign": {"agree": 2, "disagree": 0}, "on_each_pair's_order": {"agree": 1, "disagree": 0}, "mean_difference": 4.3, "mean_absolute_difference_as_percent_of_the_mean_size": 3.8, "mean_absolute_difference_in_changes_between_members_as_percent_of_their_mean_size": 17.7}}}]}